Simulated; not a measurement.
{"formula": "NaRaTiNbO6", "space_group": "F-43m", "property": "orbital make-up of the electronic states", "method": {"name": "r²SCAN, with Löwdin's projections of the states", "program": "our DFT code", "known_error": "In our tests on 61 crystals, our DFT code and VASP agreed within 0.05 eV on a centre and 1 point on a share nine times in ten, but another choice of orbitals often changes a share by 10 to 60% of itself, and typically moves a centre by 0.1 eV, or by 0.3 for an early metal's d and 0.7 for a metal's p."}, "notes": ["Our DFT code projects the states on free atoms' orbitals, made orthogonal by Löwdin's method, and our own script averages over energy, so counts and shares are approximate.", "A shell's centre is the mean energy of the middle 80% of its filled states, over all its element's atoms, and its marks are the means around their 10% and 90% points. Its count includes its share of the bonds, so a formally empty shell has one too.", "What a shell has below the lowest energy that is counted, as in the 2s bands of N, O and F, is left out, so its count can be short.", "Energies are from the valence-band top, and states are counted down to −12 eV. A shell may have gaps between its marks, so its centre is a mean and needn't be a level. Weight in a distant band can pull a mark far out, and the centre too.", "The shares of the highest filled and the lowest empty state are means over any states that are degenerate with them. Those within 0.3 eV can differ, since a flatter band nearby can outweigh that state.", "The rest of the states lies in shells that aren't named, such as most elements' outer s, or in no orbital, as between the atoms. Most metals' empty p shells aren't projected on, so their neighbours' counts and shares take in part of that weight.", "The empty d shell of Ra is projected on for the shares, and not for the counts.", "The d shell of Ra is wide enough to take in part of the neighbours' states, so its weight in the filled states can be too high.", "The values leave out spin–orbit coupling.", "The remaining notes are on the crystal's structure and ground state.", "Nearly all the compounds of Ra from which the hull is built are copies of like elements' compounds, so a missing competing phase is likelier than usual.", "The gap in r²SCAN is typically 20 to 30% too narrow, by our tests."], "structure": {"cell": {"a": 8}, "sites": [["Na", "4a", 0, 0, 0], ["Ra", "4b", 0.5, 0.5, 0.5], ["Ti", "4c", 0.25, 0.25, 0.25], ["Nb", "4d", 0.75, 0.75, 0.75], ["O", "24g", 0.0009, 0.25, 0.25]], "relaxed_in": "r²SCAN", "starting_structure": "a guess, made by putting other elements into another crystal's structure, with its cell estimated from like compounds, by learned potentials and a fit to DFT's volumes"}, "values": {"filled_shells": {"Ti 3d": {"electrons_per_atom": 2.0, "centre_eV": -3.08, "lower_mark_eV": -4.7, "upper_mark_eV": -1.5}, "Nb 4d": {"electrons_per_atom": 2.6, "centre_eV": -3.57, "lower_mark_eV": -5.3, "upper_mark_eV": -1.9}, "O 2p": {"electrons_per_atom": 5.0, "centre_eV": -2.13, "lower_mark_eV": -4.3, "upper_mark_eV": -0.5}}, "shares_within_0.3_eV_of_the_valence_band_top_percent": {"O 2p": 98, "the rest": 1}, "shares_within_0.3_eV_of_the_conduction_band_bottom_percent": {"Ti 3d": 57, "Nb 4d": 37, "O 2p": 4, "Ra 6d": 1, "the rest": 1}, "shares_of_the_highest_filled_state_percent": {"O 2p": 99, "the rest": 1}, "shares_of_the_lowest_empty_state_percent": {"Ti 3d": 58, "Nb 4d": 39, "Ra 6d": 2, "the rest": 1}}, "ground_state": {"method": "r²SCAN", "program": "our DFT code", "energy_above_hull_meV_per_atom": 53, "magnetic_order": "none"}, "run_times": {"this_property": ["Our DFT code, r²SCAN single point with density of states, 2 runs (10 atoms, 6×6×6 k-mesh, 12×12×12 k-mesh for the density of states): 13 to 14 s each on 16 vCPUs (Intel Xeon).", "Of these, the runs added for the analysis of the shells (methods run: r²SCAN) used 3.5 vCPU-minutes.", "Of these, the runs added for the analysis of the band edges (methods run: r²SCAN) used 3.7 vCPU-minutes.", "A calculation may also rest on runs that weren't added for it."]}}